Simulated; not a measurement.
{"material": "P-3m1 CaCd₂As₂(10-11) on I4/mmm Ba₂ZrO₄(001)", "family": "junctions of semiconductors and insulators", "design": {"substrate": "Ba2ZrO4", "film": "CaCd2As2", "fit": 1}, "method": "One abrupt interface between two stoichiometric slabs in vacuum, at 0 K, with the film strained to the substrate. Indices are on the axes of each space group's standard setting. Each crystal was relaxed beforehand in r²SCAN+rVV10 in VASP. The learned potential PET-MAD ranked its faces and endings, and with D3 chose the arrangement, and but for magnetic metals and some other magnets set the film's thinning and inner displacements and each slab's far face, which DFT holds as they are. r²SCAN+rVV10 in our DFT code (PAW, 480 eV, dipole correction) relaxed up to 6 Å on each side of the interface, and the same atoms of each slab alone, for up to three pairs of endings. The values are those of the pair with the highest work of separation less the cost of its two cuts, which is the potential's less what the bare slabs gain in DFT. Band edges are those of the unstrained bulk crystals in HSE06, plus any spin–orbit shift from r²SCAN in VASP, lined up by the atoms' potentials in each slab's middle, and followed to the interface along any field there.", "check_against_measurements": {"summary": "The valence offsets were compared with published measurements on 103 pairs, whatever face was measured, and the conduction offsets on 40, many of them derived from measured gaps. They were 0.91 and 0.93 eV off (root mean square). Half of the valence offsets were within 0.38 eV, but 19 missed by over 1 eV, and the worst by 3.9 eV. Sorted afterwards, those with a face that is said to be made neutral by a partly filled plane, or with a warning of a field, did no better than predicting no change, and those with a gap of over 6 eV were about 1.2 eV off. The work and the dipole are unchecked. About a fifth of the library was added after this comparison: most of its magnets, ordered alloys and semimetals, every crystal of over 24 atoms, and those with Pr, Nd or a noble gas.", "properties": {"valence offset": {"bar": "missed, with a mean error in a change of 0.92 eV, against a bar of 0.35 and 1.76 for predicting no change", "least_change_taken_as_resolved": "0.95 eV"}, "conduction offset": {"bar": "missed, with a mean error in a change of 0.70 eV, against a bar of 0.35 and 1.42 for predicting no change", "least_change_taken_as_resolved": "0.95 eV"}}}, "known_limit": "Our DFT code often warns that a k-mesh, which is shifted off Γ, lacks the crystal's symmetry. For 107 bulk crystals with that warning, the HSE06 gaps were within 0.1 eV of VASP's. Its effect on the slabs is untested.", "warnings": ["Nothing tests how far the two crystals would react in time, or whether this interface could be grown. Other faces, endings or oxygen contents can give very different values."], "substrate": {"formula": "Ba2ZrO4", "space_group": "I4/mmm", "lattice_lengths_A": [4.182, 4.182, 13.431], "face": "(001)", "cells_in_the_ending": 1, "outer_planes_before_relaxing": "BaO, ZrO₂ at 2.1 Å", "on_the_relaxed_bare_face": "each element's outermost atom lies at a depth of 0.0 Å for O, 0.1 Å for Ba and 2.1 Å for Zr", "hse06_gap_eV": 4.61, "r2scan_rvv10_gap_without_spin_orbit_coupling_eV": 3.61, "spin_orbit_coupling_included": true, "bare_ionisation_energy_eV": 4.77, "bare_electron_affinity_eV": 0.16}, "film": {"formula": "CaCd2As2", "space_group": "P-3m1", "lattice_lengths_A": [4.398, 4.398, 7.155], "face": "(10-11)", "cells_in_the_ending": 1, "outer_planes_before_relaxing": "Cd, As at 0.7 Å, Ca at 1.0 Å, As at 1.3 Å", "on_the_relaxed_bare_face": "each element's outermost atom lies at a depth of 0.0 Å for Cd, 0.1 Å for As and 0.7 Å for Ca", "note": "The lattice lengths are the unstrained crystal's, and the bare levels the strained film's.", "hse06_gap_eV": 0.91, "r2scan_rvv10_gap_without_spin_orbit_coupling_eV": 0.77, "spin_orbit_coupling_included": true, "bare_ionisation_energy_eV": 4.19, "bare_electron_affinity_eV": 3.28}, "fit": "2 cells of CaCd₂As₂(10-11) on 4 of Ba₂ZrO₄(001), with [1-210] along [010], in 69.9 Å² and 154 atoms; the film is strained by +3.2% and −4.9% in the plane and +0.9% along its normal", "values": {"valence_offset_eV": 3.51, "conduction_offset_eV": -0.2, "work_of_separation_J_per_m2": 0.88, "shortest_distance_across_A": 2.31, "interface_dipole_eV": 2.92, "alignment": "straddling (type I), with the lower conduction edge in CaCd₂As₂ and the higher valence edge in CaCd₂As₂"}, "standard_errors": {}, "definitions": {"valence_offset_eV": "The film's valence edge less the substrate's.", "conduction_offset_eV": "The film's conduction edge less the substrate's.", "work_of_separation_J_per_m2": "The energy to part the interface into two relaxed slabs, with the film still strained.", "shortest_distance_across_A": "The shortest distance between an atom of the substrate and one of the film.", "interface_dipole_eV": "How far joining raises the film's levels against the substrate's, from where a common vacuum level puts them."}, "search": ["the learned potential PET-MAD, with D3's dispersion, relaxed 32 placings, and has a work of separation of 0.98 J/m² for this one", "Ba₂ZrO₄ ends, before relaxing and in one cell of its face, in BaO, ZrO₂ at 2.1 Å", "CaCd₂As₂ ends, before relaxing and in one cell of its face, in Cd, As at 0.7 Å, Ca at 1.0 Å, As at 1.3 Å"], "other_endings": [], "bonding": "shortest distance across 2.31 Å (Cd–O, the film's atom first); contacts within 1.17 times their covalent radii and 0.7 Å of both atoms' shortest: Cd–O 2.9 per nm² at 2.31 Å, Ca–O 2.9 per nm² at 2.45 Å, As–Ba 5.7 per nm² at 3.14–3.37 Å", "structure": {"cell_A": [[4.182, 0.0, 0.0], [0.0, 16.726, 0.0], [0.0, 0.0, 56.0]], "symbols": "O Ba Zr O O Ba O O Ba Zr O O Ba O O Ba Zr O O Ba O O Ba Zr O O Ba O O Ba Zr O O Ba O O Ba Zr O O Ba O O Ba Zr O O Ba O O Ba Zr O O Ba O O Ba Zr O O Ba O O Ba Zr O O Ba O O Ba Zr O O Ba O O Ba Zr O O Ba O Cd As Ca As Cd Cd As Ca As Cd Cd As Ca As Cd Cd As Ca As Cd Cd As Ca As Cd Cd As Ca As Cd Cd As Ca As Cd Cd As Ca As Cd Cd As Ca As Cd Cd As Ca As Cd Cd As Ca As Cd Cd As Ca As Cd Cd As Ca As Cd Cd As Ca As Cd", "substrate_atoms": 84, "positions_from_the_learned_potential_A": [[4.17, 0.0, 7.25], [2.09, 2.09, 7.37], [4.18, 0.0, 9.32], [2.09, 16.72, 9.32], [4.18, 2.09, 9.32], [2.09, 2.09, 11.33], [4.18, 0.01, 11.47], [2.09, 2.09, 13.93], [0.0, 0.0, 14.07], [2.09, 2.09, 16.05], [0.0, 2.09, 16.05], [2.09, 0.0, 16.05], [0.0, 0.0, 18.03], [2.09, 2.09, 18.17], [4.09, 0.02, 20.7], [2.09, 2.07, 20.76], [4.11, 0.01, 22.81], [2.01, 0.01, 22.81], [0.01, 2.08, 22.84], [2.11, 2.14, 24.81], [3.95, 16.64, 24.97], [4.17, 4.19, 7.25], [2.09, 6.28, 7.37], [4.18, 4.18, 9.32], [2.09, 4.18, 9.32], [4.18, 6.27, 9.32], [2.09, 6.27, 11.33], [4.18, 4.19, 11.47], [2.09, 6.27, 13.93], [0.0, 4.18, 14.07], [2.09, 6.27, 16.05], [0.0, 6.27, 16.05], [2.09, 4.18, 16.05], [0.0, 4.18, 18.03], [2.09, 6.27, 18.17], [0.09, 4.13, 20.63], [2.14, 6.29, 20.76], [0.07, 4.16, 22.72], [2.17, 4.17, 22.72], [0.07, 6.27, 22.71], [2.25, 6.25, 24.61], [0.17, 4.21, 24.81], [4.17, 8.37, 7.25], [2.09, 10.46, 7.37], [4.18, 8.37, 9.32], [2.09, 8.36, 9.32], [4.18, 10.46, 9.32], [2.09, 10.45, 11.33], [4.18, 8.37, 11.47], [2.09, 10.45, 13.93], [0.0, 8.36, 14.07], [2.09, 10.45, 16.05], [0.0, 10.45, 16.05], [2.09, 8.36, 16.05], [0.0, 8.36, 18.03], [2.09, 10.45, 18.17], [0.1, 8.39, 20.7], [2.1, 10.43, 20.76], [0.08, 8.37, 22.81], [2.18, 8.37, 22.81], [0.0, 10.44, 22.84], [2.07, 10.51, 24.81], [0.25, 8.28, 24.97], [4.17, 12.55, 7.25], [2.09, 14.64, 7.37], [4.18, 12.55, 9.32], [2.09, 12.54, 9.32], [4.18, 14.64, 9.32], [2.09, 14.64, 11.33], [4.18, 12.55, 11.47], [2.09, 14.64, 13.93], [0.0, 12.54, 14.07], [2.09, 14.64, 16.05], [0.0, 14.64, 16.05], [2.09, 12.54, 16.05], [0.0, 12.54, 18.03], [2.09, 14.64, 18.17], [4.1, 12.5, 20.63], [2.05, 14.65, 20.76], [4.12, 12.53, 22.72], [2.02, 12.53, 22.72], [4.12, 14.64, 22.71], [1.94, 14.61, 24.61], [4.02, 12.57, 24.81], [3.15, 14.57, 48.75], [1.06, 13.02, 48.61], [3.15, 10.93, 48.1], [1.06, 8.78, 48.03], [1.06, 15.92, 46.99], [1.06, 12.79, 45.94], [3.15, 11.28, 45.13], [1.06, 9.11, 44.8], [1.06, 15.28, 44.43], [3.15, 13.78, 43.77], [3.15, 10.87, 42.49], [1.06, 9.4, 41.76], [1.06, 15.58, 41.43], [3.15, 13.4, 41.1], [1.06, 11.93, 40.37], [1.06, 9.02, 39.09], [1.06, 15.91, 38.36], [3.15, 13.73, 38.04], [1.06, 11.55, 37.71], [3.15, 10.08, 36.98], [1.06, 15.54, 35.7], [3.15, 14.07, 34.97], [1.06, 11.89, 34.64], [3.15, 9.71, 34.32], [1.06, 8.24, 33.59], [3.15, 13.69, 32.31], [1.05, 12.16, 31.65], [3.12, 9.96, 31.24], [3.21, 16.22, 30.94], [1.13, 14.74, 30.27], [1.11, 11.61, 29.09], [3.11, 10.36, 28.03], [3.7, 16.46, 27.31], [1.55, 14.35, 27.72], [3.67, 12.84, 27.04], [1.06, 6.2, 48.75], [3.15, 4.65, 48.61], [1.06, 2.57, 48.1], [3.15, 0.42, 48.03], [3.15, 7.55, 46.99], [3.15, 4.43, 45.94], [1.06, 2.92, 45.13], [3.15, 0.75, 44.8], [3.15, 6.91, 44.43], [1.06, 5.41, 43.77], [1.06, 2.5, 42.49], [3.15, 1.03, 41.76], [3.15, 7.22, 41.43], [1.06, 5.04, 41.1], [3.15, 3.57, 40.37], [3.15, 0.66, 39.09], [3.15, 7.55, 38.36], [1.06, 5.37, 38.04], [3.15, 3.19, 37.71], [1.06, 1.72, 36.98], [3.15, 7.17, 35.7], [1.06, 5.7, 34.97], [3.15, 3.52, 34.64], [1.06, 1.34, 34.32], [3.15, 16.6, 33.59], [1.06, 5.33, 32.31], [3.16, 3.8, 31.65], [1.08, 1.6, 31.24], [0.99, 7.86, 30.94], [3.08, 6.38, 30.27], [3.08, 3.25, 29.08], [1.08, 2.0, 28.03], [0.5, 8.1, 27.31], [2.65, 6.0, 27.72], [0.53, 4.48, 27.04]], "relaxed_positions_A": [[4.17, 0.0, 7.25], [2.09, 2.09, 7.37], [4.18, 0.0, 9.32], [2.09, 16.72, 9.32], [4.18, 2.09, 9.32], [2.09, 2.09, 11.33], [4.18, 0.01, 11.47], [2.09, 2.09, 13.93], [0.0, 0.0, 14.07], [2.09, 2.09, 16.05], [0.0, 2.09, 16.05], [2.09, 0.0, 16.05], [0.0, 0.0, 18.03], [2.09, 2.09, 18.17], [4.08, 0.02, 20.68], [2.09, 2.07, 20.78], [4.1, 0.02, 22.82], [2.01, 0.02, 22.8], [0.01, 2.09, 22.82], [2.12, 2.16, 24.82], [3.93, 16.65, 24.96], [4.17, 4.19, 7.25], [2.09, 6.28, 7.37], [4.18, 4.18, 9.32], [2.09, 4.18, 9.32], [4.18, 6.27, 9.32], [2.09, 6.27, 11.33], [4.18, 4.19, 11.47], [2.09, 6.27, 13.93], [0.0, 4.18, 14.07], [2.09, 6.27, 16.05], [0.0, 6.27, 16.05], [2.09, 4.18, 16.05], [0.0, 4.18, 18.03], [2.09, 6.27, 18.17], [0.09, 4.14, 20.62], [2.14, 6.3, 20.78], [0.07, 4.17, 22.71], [2.17, 4.18, 22.7], [0.06, 6.28, 22.71], [2.24, 6.25, 24.62], [0.18, 4.2, 24.79], [4.17, 8.37, 7.25], [2.09, 10.46, 7.37], [4.18, 8.37, 9.32], [2.09, 8.36, 9.32], [4.18, 10.46, 9.32], [2.09, 10.45, 11.33], [4.18, 8.37, 11.47], [2.09, 10.45, 13.93], [0.0, 8.36, 14.07], [2.09, 10.45, 16.05], [0.0, 10.45, 16.05], [2.09, 8.36, 16.05], [0.0, 8.36, 18.03], [2.09, 10.45, 18.17], [0.11, 8.39, 20.68], [2.1, 10.43, 20.78], [0.08, 8.38, 22.82], [2.18, 8.38, 22.8], [-0.0, 10.45, 22.82], [2.06, 10.52, 24.82], [0.26, 8.29, 24.96], [4.17, 12.55, 7.25], [2.09, 14.64, 7.37], [4.18, 12.55, 9.32], [2.09, 12.54, 9.32], [4.18, 14.64, 9.32], [2.09, 14.64, 11.33], [4.18, 12.55, 11.47], [2.09, 14.64, 13.93], [0.0, 12.54, 14.07], [2.09, 14.64, 16.05], [0.0, 14.64, 16.05], [2.09, 12.54, 16.05], [0.0, 12.54, 18.03], [2.09, 14.64, 18.17], [4.1, 12.51, 20.62], [2.04, 14.66, 20.78], [4.11, 12.53, 22.71], [2.02, 12.54, 22.7], [4.12, 14.64, 22.71], [1.95, 14.62, 24.62], [4.01, 12.57, 24.79], [3.15, 14.56, 48.77], [1.05, 13.01, 48.63], [3.14, 10.93, 48.13], [1.05, 8.78, 48.06], [1.05, 15.91, 47.02], [1.06, 12.79, 45.96], [3.15, 11.28, 45.15], [1.05, 9.11, 44.83], [1.05, 15.27, 44.46], [3.15, 13.77, 43.79], [3.14, 10.86, 42.51], [1.05, 9.39, 41.78], [1.05, 15.57, 41.46], [3.15, 13.39, 41.13], [1.06, 11.92, 40.4], [1.05, 9.01, 39.12], [1.05, 15.9, 38.39], [3.15, 13.73, 38.06], [1.06, 11.55, 37.74], [3.15, 10.08, 37.01], [1.05, 15.53, 35.72], [3.15, 14.06, 35.0], [1.05, 11.88, 34.67], [3.15, 9.7, 34.34], [1.06, 8.23, 33.61], [3.14, 13.68, 32.33], [1.04, 12.16, 31.66], [3.12, 9.96, 31.31], [3.21, 16.22, 30.94], [1.12, 14.73, 30.29], [1.09, 11.57, 29.11], [3.11, 10.36, 28.02], [3.66, 16.46, 27.39], [1.52, 14.34, 27.71], [3.65, 12.83, 27.06], [1.06, 6.2, 48.77], [3.15, 4.65, 48.63], [1.05, 2.56, 48.13], [3.14, 0.41, 48.06], [3.14, 7.54, 47.02], [3.15, 4.42, 45.96], [1.05, 2.91, 45.15], [3.14, 0.74, 44.83], [3.15, 6.91, 44.46], [1.06, 5.41, 43.79], [1.05, 2.49, 42.51], [3.15, 1.02, 41.78], [3.15, 7.21, 41.46], [1.06, 5.03, 41.13], [3.15, 3.56, 40.4], [3.14, 0.65, 39.12], [3.15, 7.54, 38.39], [1.05, 5.36, 38.06], [3.15, 3.18, 37.74], [1.06, 1.71, 37.01], [3.14, 7.17, 35.72], [1.05, 5.7, 35.0], [3.15, 3.52, 34.67], [1.06, 1.34, 34.34], [3.15, 16.59, 33.61], [1.05, 5.32, 32.33], [3.15, 3.8, 31.66], [1.08, 1.59, 31.31], [0.99, 7.86, 30.94], [3.08, 6.36, 30.29], [3.1, 3.21, 29.11], [1.09, 2.0, 28.02], [0.54, 8.09, 27.39], [2.68, 5.98, 27.71], [0.54, 4.46, 27.06]], "largest_force_eV_per_A": 0.028}, "run_times": ["structure search with the learned potential PET-MAD and D3 (154 atoms): 371 s on 16 vCPUs (AMD EPYC).", "r²SCAN+rVV10 potentials and edges of a bulk crystal in our DFT code, 2 runs (5 to 7 atoms): 4 to 8 s each on 16 vCPUs (AMD EPYC).", "HSE06 band edges of a bulk crystal in our DFT code, 2 runs (5 to 7 atoms): 9 s each on 16 vCPUs (AMD EPYC).", "r²SCAN+rVV10 relaxation of a slab in our DFT code (154 atoms): 2,851 s on 16 vCPUs (Intel Xeon).", "r²SCAN+rVV10 single point of a slab in our DFT code, 3 runs (70 to 154 atoms): 30 to 353 s each on 16 vCPUs (AMD EPYC, Intel Xeon).", "r²SCAN+rVV10 relaxation of a slab in our DFT code, 2 runs (70 to 84 atoms): 47 to 121 s each on 16 vCPUs (AMD EPYC)."]}